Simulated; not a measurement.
{"series": "Sb clusters on Rh(111)", "what_changes": "the number of atoms", "about": "These values are gathered from the members' own records, and the series may have further members that aren't given here. A pair of members is compared in the methods that have both. The methods disagree on it if two put it in opposite orders, each by more than any stated margin, and it's otherwise too close to tell if one is within that margin. Signs are counted likewise. A percentage is null where the mean size is within the margin. Agreement between methods doesn't show that they're right.", "quantities": [{"quantity": "heaped less flat, for the whole cluster (positive if flat is lower), in eV", "methods_and_checks": ["Slab DFT in our DFT code, on the lowest flat and heaped clusters that a search with learned potentials and DFT found. Each semilocal method relaxed those, and any hybrid's or VASP's values are single points. A positive binding is a gain. One that breaks or much stretches a bond of the slab counts as reacted, and is used only where no other was found, or where most clusters react. A cluster is heaped if an atom sits on top of others, or stands over 1.2 Å above one and clearly further from the slab, so an upright one counts. Any other is called flat, and can be tilted, puckered or even three-dimensional. Either may be a saddle. This method missed our own marks against measurements. In r²SCAN+rVV10, dimers' binding on metals had a median error of 47% (0.09 eV; always guessing the measured median gives 34%), too strong in 6 of 14, with the right sign in 10 of 11 changes over 0.1 eV. Lone atoms' binding, nearly all on metals, had a median error of 26% (0.53 eV; always guessing the measured median gives 15%), too strong in 21 of 26, with the right sign in 48 of 62 changes over 0.1 eV. Whether the flat cluster of six is the lower gave the observed wetting in 50 of 59 pairs, and wrongly said 'wets' in 9 and 'does not wet' in 0, while guessing that metals alone are wetted gets 50. No nitride, silica or passivated face was among these. The search can miss a form's lowest cluster, and the slab, its mesh or a sheet's cell can be too small. A search of twice the effort from another seed, on 25 random pairs whose surface mostly stays intact, ended over 0.1 eV lower for 8 of 129 structures and as much higher for 1 (by at most 1.2 eV, or 11% of that one's binding against free atoms). It found 6 forms that the first hadn't, and missed 3. With a denser mesh (and a metal one layer thicker) or a wider sheet, the binding per atom of 12 clusters of four against free atoms moved by at most 0.09 eV (2%). Heaped less flat moved by at most 0.11 eV (10% of its mean size), but for one case whose new search missed the lowest heap, by 2.0 eV."], "members": [{"member": "2 atoms", "note": "Its own record lists doubts.", "PBEsol": 3.85, "r²SCAN+rVV10": 3.76, "RPBE": 3.25}, {"member": "3 atoms", "note": "Its own record lists doubts.", "PBEsol": 3.15, "r²SCAN+rVV10": 3.22, "RPBE": 2.76}, {"member": "4 atoms", "note": "Its own record lists doubts.", "PBEsol": 3.12, "r²SCAN+rVV10": 3.16, "RPBE": 2.71}, {"member": "5 atoms", "note": "Its own record lists doubts.", "PBEsol": 3.0, "r²SCAN+rVV10": 3.24, "RPBE": 2.71}, {"member": "6 atoms", "note": "Its own record lists doubts.", "PBEsol": 5.08, "r²SCAN+rVV10": 5.33, "RPBE": 4.35}], "agreement": {"margin": 0.05, "all methods": {"on_each_member's_sign": {"agree": 5, "disagree": 0}, "on_each_pair's_order": {"agree": 7, "disagree": 1, "too_close_to_tell": 2}}, "r²SCAN+rVV10 against PBEsol": {"on_each_member's_sign": {"agree": 5, "disagree": 0}, "on_each_pair's_order": {"agree": 7, "disagree": 1, "too_close_to_tell": 2}, "mean_difference": 0.102, "mean_absolute_difference_as_percent_of_the_mean_size": 3.8, "mean_absolute_difference_in_changes_between_members_as_percent_of_their_mean_size": 18.0}, "RPBE against PBEsol": {"on_each_member's_sign": {"agree": 5, "disagree": 0}, "on_each_pair's_order": {"agree": 7, "disagree": 0, "too_close_to_tell": 3}, "mean_difference": -0.484, "mean_absolute_difference_as_percent_of_the_mean_size": 13.3, "mean_absolute_difference_in_changes_between_members_as_percent_of_their_mean_size": 22.3}}}, {"quantity": "binding of the last atom, against a lone adatom, in eV", "methods_and_checks": ["Slab DFT in our DFT code, on the lowest flat and heaped clusters that a search with learned potentials and DFT found. Each semilocal method relaxed those, and any hybrid's or VASP's values are single points. A positive binding is a gain. One that breaks or much stretches a bond of the slab counts as reacted, and is used only where no other was found, or where most clusters react. A cluster is heaped if an atom sits on top of others, or stands over 1.2 Å above one and clearly further from the slab, so an upright one counts. Any other is called flat, and can be tilted, puckered or even three-dimensional. Either may be a saddle. This method missed our own marks against measurements. In r²SCAN+rVV10, dimers' binding on metals had a median error of 47% (0.09 eV; always guessing the measured median gives 34%), too strong in 6 of 14, with the right sign in 10 of 11 changes over 0.1 eV. Lone atoms' binding, nearly all on metals, had a median error of 26% (0.53 eV; always guessing the measured median gives 15%), too strong in 21 of 26, with the right sign in 48 of 62 changes over 0.1 eV. Whether the flat cluster of six is the lower gave the observed wetting in 50 of 59 pairs, and wrongly said 'wets' in 9 and 'does not wet' in 0, while guessing that metals alone are wetted gets 50. No nitride, silica or passivated face was among these. The search can miss a form's lowest cluster, and the slab, its mesh or a sheet's cell can be too small. A search of twice the effort from another seed, on 25 random pairs whose surface mostly stays intact, ended over 0.1 eV lower for 8 of 129 structures and as much higher for 1 (by at most 1.2 eV, or 11% of that one's binding against free atoms). It found 6 forms that the first hadn't, and missed 3. With a denser mesh (and a metal one layer thicker) or a wider sheet, the binding per atom of 12 clusters of four against free atoms moved by at most 0.09 eV (2%). Heaped less flat moved by at most 0.11 eV (10% of its mean size), but for one case whose new search missed the lowest heap, by 2.0 eV."], "members": [{"member": "2 atoms", "note": "Its own record lists doubts.", "PBEsol": 0.02, "r²SCAN+rVV10": -0.01, "RPBE": -0.02}, {"member": "3 atoms", "note": "Its own record lists doubts.", "RPBE": -0.07}, {"member": "4 atoms", "note": "Its own record lists doubts.", "PBEsol": -0.12, "RPBE": -0.16}, {"member": "5 atoms", "note": "Its own record lists doubts.", "PBEsol": -0.12, "RPBE": -0.18}, {"member": "6 atoms", "note": "Its own record lists doubts.", "PBEsol": -0.45, "r²SCAN+rVV10": -0.48, "RPBE": -0.5}]}]}